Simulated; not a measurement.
{"property": "local vibrational modes of a defect", "host": "crystalline InGaZnO₄, with Ga and Zn ordered in rows", "formula": "InGaZnO4", "defect": "Li on a site of Zn paired with N on a site of O", "symbol": "Li_Zn–N_O", "charge": "+3", "space_group_of_the_host": "P2/m", "series": ["Local modes of N on a site of O paired with another defect, in crystalline InGaZnO₄, with Ga and Zn ordered in rows", "Local modes of Li_Zn–N_O in crystalline InGaZnO₄, with Ga and Zn ordered in rows, by charge", "Local modes of Li_Zn–N_O(+3) across hosts"], "method": "Every value is calculated by DFT, and not measured, in the plane-wave PAW program VASP 6.6.1, and is in the meta-GGA r²SCAN unless it's under another method's name. The cell has 84 sites, on the lattice of r²SCAN in our DFT code, with one mean-value k-point, a cutoff of 500 eV and the PAW files Ga_d_GW, In_d, Li_sv_GW, N_GW_new, O_GW_new and Zn_GW. Its charge has a uniform background, and its forces no correction for that. Each run began with a rough one in PBEsol, from neutral atoms, whose mismatch in charge can set off a BRMIX warning there. The form and spin that it starts from were the lowest at this charge in HSE06, in a search of many sites, shapes and spins in our DFT code, on an earlier build, in which this charge is stable for some Fermi levels. That leaves out states whose carrier spreads into the host's bands. Such a search misses a lower form in about 4% of cases. r²SCAN relaxed that start, and moved each light atom (N#2 and Li#1) by ±0.02 Å along three axes. The other force constants began as the perfect supercell's in r²SCAN, with guessed springs for new bonds. Those that a local mode needs were then calculated, by further moves along it, until at least 95% of it lay along calculated moves. That analysis is by our own code. To compare methods, the screened hybrid HSE06 and the GGAs PBEsol and RPBE were each set to relax the defect in that cell, and to move it there along the highest of those modes, up to three (only the highest of a degenerate set), allowing for a small change in their shape. All keep that one lattice. Each method's own would change its values. There is no dispersion term, spin–orbit coupling, temperature or zero-point expansion of the lattice.", "lab_check": "For modes of heavier atoms, r²SCAN passed a check against 45 measured lines in semiconductors, with none in an oxide. It found no mode for one. Its harmonic values of the rest were 2.0% off on average and 9% at worst, and its changes between defects in one host were 8% off, with the right sign in 269 of the 270 that were over 3%. HSE06 was about 2% off, and PBEsol and RPBE 3 to 4% too low. Over both H and heavier atoms, 45 isotope shifts were 4.6% off. Most of the measured lines were read in abstracts, reviews and tables, and no mode in a gap of the host's bands was among them.", "known_error": "In 95 defects in oxides, nitrides and other crystals with wide gaps, a cell of about twice this size changed local modes by 0.5% on average and 2.6% at most, but for one that relaxed otherwise. A 2×2×2 k-mesh changed those of about 120 defects by 0.2% on average and 3% at most. Harder PAW files at 950 eV changed 115 defects' modes by 0.5% on average and 7% at most. Moving every atom changed three defects' by at most 0.2%. A mode near a band's edge can count as local in one cell and not in another, and one can be missed if it's weakly localised, above all in a gap, or if it lies mostly on a displaced neighbour. Under 1,000 cm⁻¹ HSE06's values, which come from its forces, are now and then rough. ", "definitions": "A local mode here lies outside the perfect crystal's phonon bands (over 1% above their top, or in a gap and 2.5% clear of them), and has at least 30% of its kinetic energy on the light atoms and their neighbours. The defect's other atoms may have modes of their own, which are given apart, and only where they were calculated and lie over 2% above the bands. The point group is that of the atoms within about 3 Å of the defect, to 0.05 Å. Modes that it makes degenerate are given as one, at their mean, since the cell's shape and its k-points can split them, and can lower the point group too. Wavenumbers are harmonic unless they're called anharmonic, and are for each element's commonest isotope. Whether a mode shows in infrared absorption or Raman scattering isn't calculated. A light atom's force constants and own wavenumbers are with every other atom held, along its three principal axes, and aren't lines of a spectrum. Its quartiles are those of the wavenumbers among which its kinetic energy along that axis is shared once all atoms move. Inside the host's bands these are rough, since they rest mostly on the perfect crystal's force constants, and are no sharp lines. A small v is a vacancy.", "notes": ["The partly guessed force constants suggest a further mode above the host's bands, on the defect's other atoms. It wasn't calculated, and may be false."], "structure_in_r²SCAN": {"shape": "One Li lies 0.98 Å from a 5-fold site of Zn, with 2 O at 1.76 to 1.81 Å, 1 N at 1.87 Å and 1 Ga at 2.60 Å. One N lies between the sites, with 2 O at 1.33 to 1.40 Å and 1 Li at 1.87 Å. A 4-fold site of O is empty, 1.65 Å from the Li and 2.17 Å from the N. Those two atoms are 1.87 Å apart.", "point_group": "C1", "atoms_Å": {"Li#1": "0.000 0.000 0.000", "N#2": "-1.405 -0.222 -1.219", "O#3": "-0.941 -0.509 -2.430", "O#4": "-2.204 -1.221 -0.653", "O#5": "1.174 -1.299 -0.197", "O#6": "-0.518 -0.277 1.715", "Ga#7": "1.110 -1.349 1.924", "O#8": "-0.578 1.560 3.972"}, "largest_force_left_eV/Å": 0.009}, "electrons_in_r²SCAN": {"net_spin_μB": 1, "moments_in_the_atoms'_spheres_μB": {"N#2": 0.52, "O#3": 0.15, "O#4": 0.08}, "least_gap_within_one_spin_at_the_k_point_eV": 2.35, "energies_of_other_net_spins_above_it_unrelaxed_eV": {"3 μB": 2.71}}, "top_of_the_host's_phonon_bands_in_r²SCAN": "697 cm⁻¹, from the force constants of a perfect cell of 168 sites. Those lack the long-range field of the longest longitudinal optical waves, which may lie higher, or in a gap. Without that field a gap among the optical bands can also close, and a mode in it then isn't listed.", "local_modes": [{"r²SCAN_wavenumber_cm⁻¹": 1134, "degeneracy": 1, "lies": "63% above the host's phonon bands", "shares_of_its_kinetic_energy": {"N#2": 0.56, "O#3": 0.34, "O#4": 0.08}, "moves_for_a_longest_of_1": {"Li#1": "-0.18 0.03 -0.12", "N#2": "0.05 0.64 0.77", "O#3": "0.16 -0.28 -0.66", "O#4": "-0.16 -0.31 0.03"}, "changes_of_bonds_with_those_moves": {"N#2–O#3": 1.53, "N#2–O#4": 0.5, "Li#1–N#2": -0.82, "Li#1–O#5": 0.15, "Li#1–Ga#7": 0.18}, "isotopes_in_r²SCAN": [{"change": "¹⁵N in place of ¹⁴N at N#2", "wavenumber_cm⁻¹": 1113, "shift_cm⁻¹": -21.3}, {"change": "¹⁸O in place of ¹⁶O at O#3", "wavenumber_cm⁻¹": 1113, "shift_cm⁻¹": -21.3}], "by_method_cm⁻¹": {"r²SCAN": 1134, "HSE06": 1211, "PBEsol": 1114, "RPBE": 1099}, "methods'_range_as_%_of_their_mean": 9.8}, {"r²SCAN_wavenumber_cm⁻¹": 854, "degeneracy": 1, "lies": "22% above the host's phonon bands", "motion": "N#2 moves to and fro between O#3 and O#4, lengthening one distance as it shortens the other: an asymmetric stretch.", "shares_of_its_kinetic_energy": {"N#2": 0.59, "O#4": 0.2, "O#3": 0.11, "Li#1": 0.03}, "moves_for_a_longest_of_1": {"Li#1": "-0.12 0.10 -0.29", "N#2": "0.66 0.59 -0.47", "O#3": "-0.22 -0.04 0.34", "O#4": "-0.25 -0.48 0.07", "O#6": "-0.04 -0.04 0.03"}, "changes_of_bonds_with_those_moves": {"N#2–O#3": -0.91, "N#2–O#4": 1.5, "Li#1–N#2": -0.53, "Li#1–O#5": 0.14, "Li#1–O#6": 0.31, "Li#1–Ga#7": 0.33}, "isotopes_in_r²SCAN": [{"change": "¹⁵N in place of ¹⁴N at N#2", "wavenumber_cm⁻¹": 837, "shift_cm⁻¹": -16.7}, {"change": "⁶Li in place of ⁷Li at Li#1", "wavenumber_cm⁻¹": 857, "shift_cm⁻¹": 3.0}], "by_method_cm⁻¹": {"r²SCAN": 854, "HSE06": 956, "PBEsol": 871, "RPBE": 840}, "methods'_range_as_%_of_their_mean": 13.2}, {"r²SCAN_wavenumber_cm⁻¹": 735, "degeneracy": 1, "lies": "5% above the host's phonon bands, but so near them that the longest longitudinal optical waves, which the cell lacks, may reach it", "motion": "It mainly stretches O#5–Li#1.", "shares_of_its_kinetic_energy": {"Li#1": 0.51, "O#5": 0.24, "O#8": 0.1, "O#4": 0.02}, "moves_for_a_longest_of_1": {"Li#1": "-0.82 0.56 -0.08", "N#2": "0.06 -0.06 0.08", "O#3": "-0.03 0.00 0.10", "O#4": "0.10 0.08 -0.07", "O#5": "0.24 -0.38 -0.09", "O#6": "0.04 -0.08 -0.02", "O#8": "0.01 0.02 0.29"}, "changes_of_bonds_with_those_moves": {"N#2–O#4": -0.18, "Li#1–N#2": -0.69, "Li#1–O#5": 1.4, "Li#1–Ga#7": 0.71}, "isotopes_in_r²SCAN": [{"change": "⁶Li in place of ⁷Li at Li#1", "wavenumber_cm⁻¹": 770, "shift_cm⁻¹": 35.0}, {"change": "¹⁸O in place of ¹⁶O at O#5", "wavenumber_cm⁻¹": 727, "shift_cm⁻¹": -8.0}], "by_method_cm⁻¹": {"r²SCAN": 735, "HSE06": 749, "PBEsol": 710, "RPBE": 720}, "methods'_range_as_%_of_their_mean": 5.3}], "light_atoms_in_r²SCAN": [{"atom": "N#2", "neighbours_Å": {"O#3": 1.329, "O#4": 1.398, "Li#1": 1.873}, "principal_axes": [{"axis": "0.09 0.65 0.75", "force_constant_eV/Å²": 40.5, "own_wavenumber_cm⁻¹": 887, "quartiles_cm⁻¹": [310, 1130, 1130]}, {"axis": "0.64 0.54 -0.55", "force_constant_eV/Å²": 24.3, "own_wavenumber_cm⁻¹": 687, "quartiles_cm⁻¹": [230, 850, 850]}, {"axis": "0.76 -0.53 0.37", "force_constant_eV/Å²": 5.12, "own_wavenumber_cm⁻¹": 315, "quartiles_cm⁻¹": [150, 200, 370]}]}, {"atom": "Li#1", "neighbours_Å": {"O#5": 1.761, "O#6": 1.813, "N#2": 1.873, "Ga#7": 2.598}, "principal_axes": [{"axis": "0.75 -0.40 0.53", "force_constant_eV/Å²": 11.0, "own_wavenumber_cm⁻¹": 653, "quartiles_cm⁻¹": [580, 720, 730]}, {"axis": "0.40 -0.36 -0.84", "force_constant_eV/Å²": 8.88, "own_wavenumber_cm⁻¹": 587, "quartiles_cm⁻¹": [430, 670, 680]}, {"axis": "-0.53 -0.84 0.10", "force_constant_eV/Å²": 2.88, "own_wavenumber_cm⁻¹": 334, "quartiles_cm⁻¹": [160, 310, 390]}]}], "bonds_by_method_Å": {"N#2–O#3": {"r²SCAN": 1.329, "HSE06": 1.315, "PBEsol": 1.328, "RPBE": 1.337}, "mean from Li#1 to O#5 and O#6": {"r²SCAN": 1.787, "HSE06": 1.776, "PBEsol": 1.795, "RPBE": 1.8}}, "host_crystal": {"primitive_cell_Å": ["6.6346 0.0248 0.0275", "-1.6479 2.8543 0.0000", "1.6985 0.9806 8.6074"], "supercell_matrices": {"84 sites": [[1, 2, -1], [0, -2, -1], [-1, 2, 0]]}}, "run_times": ["r²SCAN relaxation, force constants and local modes, in VASP, in the small cell (84 atoms): 9,877 s on 32 vCPUs (AMD EPYC).", "HSE06 relaxation and displacements, in VASP, in the small cell (84 atoms): 14,217 s on 32 vCPUs (Intel Xeon).", "PBEsol relaxation and displacements, in VASP, in the small cell (84 atoms): 2,245 s on 16 vCPUs (AMD EPYC).", "RPBE relaxation and displacements, in VASP, in the small cell (84 atoms): 2,127 s on 16 vCPUs (AMD EPYC).", "r²SCAN single point at another spin, in VASP, in the small cell (84 atoms): 439 s on 16 vCPUs (AMD EPYC)."]}